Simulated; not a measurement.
{"formula": "KTlTeSe4", "space_group": "Cm", "property": "effective masses", "method": {"name": "r²SCAN+rVV10 without spin–orbit coupling or phonons, as the bare bands' conductivity masses, averaged over each edge's carriers at 300 K", "program": "The DFT code and BoltzTraP2 26.3.1", "known_error": "In our tests against HSE06 with spin–orbit coupling, r²SCAN's mean masses were 8% off for the electrons of 12 semiconductors and 13% off for the holes of nine, which were mostly too light."}, "notes": ["A carrier's mass is the harmonic mean over directions.", "The distance to the next band is the least at one k-point, among the states within 0.1 eV of the edge.", "Spin–orbit coupling on its heavy atoms can change the masses markedly.", "Coordinates of k are in the reciprocal axes of the conventional cell.", "The remaining notes are on the crystal's structure and ground state.", "Without spin–orbit coupling, a narrow gap in r²SCAN+rVV10 of a compound of Sb, Te, Hg or Tl can be too wide as well as too narrow."], "caution": "Some of these results are doubtful; see the notes after them.", "structure": {"cell": {"a": 10.56, "b": 8.381, "c": 5.172, "beta": 116.09}, "sites": [["K", "2a", 0, 0, 0], ["Tl", "2a", 0.3572, 0, 0.6636], ["Te", "2a", 0.6732, 0, 0.3159], ["Se", "4b", 0.0794, 0.2597, 0.5747], ["Se", "4b", 0.2603, 0.2548, 0.0566]], "relaxed_in": "r²SCAN+rVV10", "starting_structure": "a guess, made by putting other elements into another crystal's structure, and relaxing or resizing it with learned potentials"}, "values": {"electron_mass_mₑ": 0.31, "electron_masses_by_direction_mₑ": {"at 18° from [101]": 0.14, "at 21° from c": 0.65, "along b": 0.72}, "electron_density_of_states_mass_mₑ": 0.64, "effective_density_of_conduction_states_at_300_K_per_cm3": 1.3e+19, "conduction_bottom_at": "near k = (0, 0.53, 0.5)", "distance_to_the_next_conduction_band_eV": 0.92, "hole_mass_mₑ": 0.73, "hole_masses_by_direction_mₑ": {"at 9° from c": 0.55, "along b": 0.65, "at 9° from the normal to the bc plane": 1.3}, "hole_density_of_states_mass_mₑ": 2.2, "effective_density_of_valence_states_at_300_K_per_cm3": 8.4e+19, "valence_top_at": "Γ", "distance_to_the_next_valence_band_eV": 0.52}, "ground_state": {"method": "r²SCAN+rVV10", "program": "dft", "energy_above_hull_meV_per_atom": 1, "magnetic_order": "none"}, "notes_on_the_results": {"notes": ["HSE06 puts the valence top near k = (0.2, 0.37, −0.32), so the holes' masses may differ from these.", "With spin–orbit coupling the valence top is at a point near k = (0.19, 0.33, −0.31), so the holes' masses may differ from these."]}, "run_times": {"this_property": ["r²SCAN+rVV10 single point with band energies, 5 runs (7 atoms, 120 k-points): from 13 s (bands at 78 k-points) to 35 s (bands at 284 k-points) on 16 vCPUs (Intel Xeon), summing to 2.2 min.", "r²SCAN+rVV10 single point with band energies (7 atoms, 120 k-points, bands at 1 k-point): 27 s on 4 vCPUs (Intel Xeon).", "BoltzTraP2, band interpolation and Boltzmann transport (7 atoms, 3 bands, 575 irreducible k-points): 6 s on 4 vCPUs (AMD EPYC).", "Together these used 37 vCPU-minutes."]}}